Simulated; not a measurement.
{"formula": "Ta3SiS6", "space_group": "P6_3/mcm", "property": "orbital make-up of the electronic states", "method": {"name": "r²SCAN, with Löwdin's projections of the states", "program": "our DFT code", "known_error": "In our tests on 61 crystals, our DFT code and VASP agreed within 0.05 eV on a centre and 1 point on a share nine times in ten, but another choice of orbitals often changes a share by 10 to 60% of itself, and typically moves a centre by 0.1 eV, or by 0.3 for an early metal's d and 0.7 for a metal's p."}, "notes": ["Our DFT code projects the states on free atoms' orbitals, made orthogonal by Löwdin's method, and our own script averages over energy, so counts and shares are approximate.", "A shell's centre is the mean energy of the middle 80% of its filled states, over all its element's atoms, and its marks are the means around their 10% and 90% points. Its count includes its share of the bonds, so a formally empty shell has one too.", "Energies are from the Fermi level, and states are counted down to −17 eV. A shell may have gaps between its marks, so its centre is a mean and needn't be a level. Weight in a distant band can pull a mark far out, and the centre too.", "Densities of states are of both spins, and are converged to about 5%, except beside narrow peaks and in dips. Those at the Fermi level are averaged over about 0.1 eV, so beside a steep edge they take in its tail.", "The rest of the states lies in shells that aren't named, such as most elements' outer s, or in no orbital, as between the atoms. Most metals' empty p shells aren't projected on, so their neighbours' counts and shares take in part of that weight.", "These states are calculated without spin–orbit coupling, which would split Ta 5d."], "values": {"filled_shells": {"Ta 5d": {"electrons_per_atom": 4.0, "centre_eV": null, "lower_mark_eV": null, "upper_mark_eV": -0.4}, "Si 3p": {"electrons_per_atom": 1.9, "centre_eV": null, "lower_mark_eV": null, "upper_mark_eV": -2.1}, "S 3p": {"electrons_per_atom": 4.4, "centre_eV": -4.11, "lower_mark_eV": -6.6, "upper_mark_eV": -2.1}}, "states_at_the_fermi_level_per_eV_per_atom": 0.25, "mean_states_per_eV_per_atom_in_ranges_from_the_fermi_level": {"−1.5 to 0 eV": 0.43, "−0.3 to 0 eV": 0.33, "0 to 0.3 eV": 0.18, "0 to 1.5 eV": 0.067}, "shares_at_the_fermi_level_percent": {"Ta 5d": 66, "S 3p": 20, "Si 3p": 3, "the rest": 12}, "states_at_the_fermi_level_per_eV_per_atom_of_its_element": {"Ta 5d": 0.55, "Si 3p": 0.062, "S 3p": 0.081}}, "structure": {"cell": {"a": 5.747, "c": 13.08}, "sites": [["Ta", "2a", 0, 0, 0.25], ["Ta", "4c", "1/3", "2/3", 0.25], ["Si", "2b", 0, 0, 0], ["S", "12k", 0.3322, 0, 0.1297]], "relaxed_in": "r²SCAN", "starting_structure": "a guess, made by putting other elements into another crystal's structure, and relaxing or resizing it with learned potentials"}, "ground_state": {"method": "r²SCAN", "program": "our DFT code", "energy_above_hull_meV_per_atom": 84, "magnetic_order": "none"}, "notes_on_the_results": {"notes": ["Part of Ta 5d lies far down, among the s bands, which pull its lower mark down to −9.8 eV, and can pull its centre too, which comes out at −3.24 eV, so neither is given as a value.", "Part of Si 3p lies far down, among the s bands, which pull its lower mark down to −14.0 eV, and can pull its centre too, which comes out at −6.45 eV, so neither is given as a value.", "Within 1.5 eV of the Fermi level the density of states, per eV and atom and averaged over about 0.1 eV, is highest (0.89) at −0.55 eV. It stays above half of that from −0.88 to −0.33 eV. Unaveraged, it is under 0.002, as in a gap or a very light band, from about +0.93 to +1.48 eV."]}, "run_times": {"this_property": ["Our DFT code, r²SCAN single point with density of states (20 atoms, 147 k-points, 845-point k-mesh for the density of states): 20 s on 16 vCPUs (AMD EPYC)."]}}